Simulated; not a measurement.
{"subject": "a clean grain boundary", "material": "NiSi2 (fluorite)", "boundary": "Σ3 (55-1)/(117)[1-10] asymmetric tilt boundary", "method": "Plane-wave PAW DFT in our DFT code, at 0 K, without vibrations or spin–orbit coupling. The cell is a periodic bicrystal of 102 atoms, with two equivalent boundaries about 13 Å apart. r²SCAN relaxed its atoms (to 0.01 eV/Å, from a shaken start in place of the program's test for saddles) and its third vector, with the other two held at r²SCAN's bulk lattice. The boundary's energy is the bicrystal's excess over the perfect crystal, on the same k-points in the plane. The work of separation is the energy to part one boundary into two faces in the same repeat, so it has no plastic work and no larger reconstruction. The faces are as the cut leaves them, and may keep part of the boundary. r²SCAN relaxed the faces on a coarser mesh, and their energy is on the bicrystal's. The values in PBEsol and RPBE are single points on r²SCAN's structures, scaled evenly to each method's own bulk volume. The bicrystal's mesh has 72 k-points, a Gaussian smearing of 0.15 eV is extrapolated to none, and the smooth cutoff's middle is 480 eV in r²SCAN, 450 eV in PBEsol and 450 eV in RPBE. The search for lower electronic states was on for these energies.", "search": "Potentials only proposed the structures. 2,929 trials, many with annealing, varied the grains' slide and the boundary's number of atoms, in repeats of up to 2 coincidence cells, at the crystal's own composition. Most ran on the learned potential NEP89, and the learned potential PET-MAD ranked the best. The first two searches, which were independent, did not end on the same energy. r²SCAN relaxed 4 candidates, and this is the lowest that ended soundly, or the simplest within 0.003 J/m² plus 0.7% of it. The cut is the weakest that the potential found among 87 flat and wavy ones, with the two weakest compared in r²SCAN.", "lab_check": "Our energies of conducting compounds' boundaries have no lab check, as we found no usable measurement.", "our_tests": "These are of samples from all our crystals. Of 62 boundaries searched again, about three times as long and from other seeds, 4 fell by 3 to 5% in energy and no other by over 1%. In 30, grains 1.7 times as thick changed the energy by 1.3% on average (at most 6.5%), and the excess volume by 0.03 Å (10% of its mean). Relaxing 13 again, with no symmetry and the program's own tolerances and test for saddles, left 12 within 0.5%, while one grain of the other transformed. On six, VASP's r²SCAN was within 3% of our DFT code's in the work of separation, and in the energy within 4%, or 0.003 J/m² for a twin of 0.02.", "doubts": ["Its work of separation is an upper bound, as a larger repeat or a further search may find a weaker cut."], "geometry": {"disorientation_deg": 60.0, "lower_grain's_directions": {"x": "[1-10]", "y": "[-1 -1 -10]"}, "r²SCAN_lattice_constants_A": [5.386, 5.386, 5.386], "in_series": ["the misorientation of the (111) twin, on other planes through [1-10], at 43.3° (the plane's inclination to (111))"]}, "boundary_energy_J_m2": {"r²SCAN": 0.763, "PBEsol": 0.785, "RPBE": 0.668}, "work_of_separation_J_m2": {"r²SCAN": 2.28, "PBEsol": 2.48, "RPBE": 1.74}, "agreement": "The methods agree on the sign of the boundary's energy, and span 15% of r²SCAN's value. The methods agree on the sign of the work of separation, and span 32% of r²SCAN's value.", "r²SCAN_form": {"about": "A bond joins unlike atoms within 2.92 Å, so any between like atoms go uncounted. An atom is disturbed if its nearest shells, of twelve or more atoms, lie, as a root mean square, over a tenth of the shortest bond from their places in either grain. A hole's radius is the distance from its middle to the nearest nucleus. Counts are for one boundary.", "excess_volume_A3_per_A2": 0.35, "repeat_in_coincidence_cells": 1, "repeat's_area_A2": 51.8, "the_boundary's_plane_is": "no mirror or glide plane", "disturbed_atoms_per_nm2": 48.3, "net_bonds_missing_per_nm2": 11.6, "bonds_cut_in_separation_per_nm2": 11.6, "shortest_distances_A": {"bicrystal": {"Ni–Ni": 2.43, "Ni–Si": 2.2, "Si–Si": 2.37}, "bulk": {"Ni–Ni": 3.81, "Ni–Si": 2.33, "Si–Si": 2.69}}, "roomiest_hole's_radius_A": {"bicrystal": 2.46, "bulk": 2.33}}, "r²SCAN_sites": {"about": "The 12 most disturbed of the boundary's unlike sites, and then the bulk's.", "columns": ["element", "height_over_the_boundary_A", "in_each_repeat", "bonds", "shortest_bond_A", "mean_bond_A", "voronoi_volume_A3", "bader_charge_e"], "rows": [["Ni", -1.11, 1, 6, 2.2, 2.3, 12.7, -0.79], ["Si", -0.26, 1, 5, 2.37, 2.47, 14.2, 0.41], ["Si", 0.47, 1, 2, 2.31, 2.31, 16.7, 0.3], ["Si", -0.53, 1, 3, 2.24, 2.32, 14.6, 0.19], ["Si", -1.18, 1, 3, 2.3, 2.33, 16.1, 0.33], ["Si", -1.51, 1, 3, 2.31, 2.34, 15.0, 0.33], ["Ni", 0.1, 1, 8, 2.34, 2.39, 12.4, -0.68], ["Ni", 1.77, 1, 7, 2.25, 2.31, 12.1, -0.93], ["Ni", 1.13, 1, 6, 2.25, 2.29, 12.4, -0.79], ["Si", 0.64, 1, 3, 2.31, 2.37, 15.3, 0.38], ["Si", 1.13, 1, 3, 2.34, 2.35, 15.0, 0.25], ["Si", 2.32, 1, 4, 2.25, 2.31, 13.8, 0.57], ["Ni", "bulk", null, 8, 2.33, 2.33, 11.0, -0.98], ["Si", "bulk", null, 4, 2.33, 2.33, 14.0, 0.49]]}, "r²SCAN_other_forms": [{"repeat_in_coincidence_cells": 1, "boundary_energy_J_m2": 0.809, "excess_volume_A3_per_A2": 0.26}, {"repeat_in_coincidence_cells": 1, "boundary_energy_J_m2": 0.815, "excess_volume_A3_per_A2": 0.26}], "r²SCAN_structure": {"about": "The relaxed bicrystal, in Cartesian Å. One boundary lies at z = 13.17, and the other at about 1.", "cell": [[3.809, 0.0, 0.0], [1.904, 13.599, 0.0], [1.904, 3.375, 26.345]], "atoms": ["Si 2.86 1.53 0.14", "Si 2.86 13.02 0.30", "Ni 0.95 5.28 0.67", "Si 2.86 8.90 1.04", "Si 2.86 6.51 1.30", "Ni 4.76 10.03 1.88", "Si 2.86 11.31 1.95", "Si 0.95 0.76 2.28", "Si 0.95 3.44 2.36", "Ni 2.86 2.06 2.41", "Si 4.76 5.98 2.94", "Ni 2.86 7.29 3.41", "Si 4.76 8.61 3.56", "Si 4.76 11.28 3.75", "Ni 2.86 12.64 3.96", "Si 4.76 13.99 4.04", "Si 2.86 3.06 4.43", "Ni 0.95 4.38 4.64", "Si 2.86 5.67 4.94", "Si 2.86 8.45 5.34", "Ni 4.76 9.79 5.61", "Si 2.86 11.11 5.71", "Si 2.86 13.70 6.01", "Ni 2.86 1.42 6.14", "Si 0.95 2.75 6.29", "Si 4.76 5.46 6.72", "Ni 2.86 6.80 6.97", "Si 4.76 8.14 7.23", "Si 4.76 10.85 7.66", "Ni 2.86 12.18 7.80", "Si 4.76 13.50 7.93", "Si 2.86 2.48 8.23", "Ni 4.76 3.81 8.34", "Si 2.86 5.15 8.61", "Si 2.86 7.93 9.01", "Ni 4.76 9.21 9.30", "Si 2.86 10.54 9.52", "Si 2.86 13.21 9.91", "Ni 4.76 14.56 9.98", "Si 0.95 2.32 10.20", "Si 4.76 4.99 10.38", "Ni 2.86 6.31 10.54", "Si 4.76 7.62 11.01", "Ni 2.86 11.54 11.53", "Si 4.76 10.16 11.59", "Si 4.76 12.84 11.66", "Si 2.86 2.29 11.99", "Ni 4.76 3.57 12.06", "Si 2.86 7.09 12.64", "Si 2.86 4.70 12.91", "Ni 4.76 8.32 13.28", "Si 4.76 14.18 13.64", "Si 2.86 12.07 13.81", "Si 4.76 10.42 14.30", "Ni 4.76 4.51 14.31", "Si 2.86 8.45 14.69", "Ni 2.86 14.09 14.94", "Si 4.76 6.63 15.04", "Si 2.86 4.64 15.50", "Ni 2.86 10.51 15.70", "Si 4.76 2.71 15.70", "Si 4.76 14.46 16.21", "Ni 2.86 6.87 16.42", "Si 2.86 12.62 16.65", "Si 4.76 10.78 16.97", "Ni 2.86 2.98 17.15", "Si 2.86 8.95 17.39", "Si 4.76 7.09 17.69", "Ni 4.76 12.88 17.99", "Si 2.86 5.15 18.00", "Si 4.76 3.26 18.40", "Ni 4.76 9.21 18.70", "Si 4.76 15.02 18.85", "Si 6.66 13.15 19.27", "Ni 4.76 5.42 19.31", "Si 4.76 11.31 19.67", "Si 2.86 9.45 20.00", "Ni 6.66 15.29 20.14", "Si 4.76 7.52 20.29", "Si 2.86 5.66 20.62", "Ni 2.86 11.56 20.98", "Si 4.76 3.83 21.02", "Si 4.76 15.55 21.44", "Ni 2.86 7.76 21.59", "Si 6.66 13.72 21.89", "Si 4.76 11.82 22.29", "Ni 2.86 4.09 22.30", "Si 2.86 9.88 22.60", "Si 4.76 8.03 22.90", "Ni 4.76 14.00 23.14", "Si 2.86 6.19 23.32", "Si 4.76 4.35 23.64", "Ni 4.76 10.10 23.87", "Si 4.76 16.11 24.08", "Si 6.66 14.26 24.59", "Ni 4.76 6.47 24.59", "Si 4.76 12.33 24.79", "Si 2.86 10.34 25.25", "Ni 6.66 16.48 25.35", "Si 4.76 8.53 25.60", "Ni 6.66 12.47 25.98", "Si 2.86 6.55 25.99"]}, "run_times": ["search for the boundary's low forms, on the learned potential NEP89 (in LAMMPS) and the learned potential PET-MAD, 4 runs: 986 to 1,512 s each on 16 vCPUs (AMD EPYC, Intel Xeon).", "r²SCAN relaxation of the bulk, in our DFT code (3 atoms): 19 s on 16 vCPUs (AMD EPYC).", "r²SCAN relaxation of one form of the boundary, with single points of it and of the perfect crystal, in our DFT code, 3 runs (102 to 105 atoms): 398 to 576 s each on 16 vCPUs (AMD EPYC, Intel Xeon).", "r²SCAN relaxation of one form of the boundary, with single points of it and of the perfect crystal, in our DFT code (204 atoms): 394 s on 32 vCPUs (AMD EPYC).", "r²SCAN single points of the bicrystal and the perfect crystal, in our DFT code, 3 runs (102 to 105 atoms): 1,721 to 2,403 s each on 32 vCPUs (AMD EPYC).", "search for the weakest cut, on the learned potential PET-MAD (102 atoms): 111 s on 16 vCPUs (AMD EPYC).", "r²SCAN relaxation and single point of the cleaved cell, in our DFT code, 2 runs (102 atoms): 773 to 934 s each on 32 vCPUs (AMD EPYC, Intel Xeon).", "PBEsol relaxation of the bulk, in our DFT code (3 atoms): 17 s on 16 vCPUs (AMD EPYC).", "PBEsol single points of the bicrystal and the perfect crystal, in our DFT code (102 atoms): 1,523 s on 16 vCPUs (AMD EPYC).", "PBEsol single point of the cleaved cell, in our DFT code (102 atoms): 305 s on 32 vCPUs (AMD EPYC).", "RPBE relaxation of the bulk, in our DFT code (3 atoms): 24 s on 16 vCPUs (AMD EPYC).", "RPBE single points of the bicrystal and the perfect crystal, in our DFT code (102 atoms): 1,872 s on 16 vCPUs (AMD EPYC).", "RPBE single point of the cleaved cell, in our DFT code (102 atoms): 318 s on 32 vCPUs (AMD EPYC)."]}